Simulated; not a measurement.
{"formula": "TlP15", "space_group": "P-1", "property": "orbital make-up of the electronic states", "method": {"name": "r²SCAN+rVV10, with Löwdin's projections of the states", "program": "our DFT code", "known_error": "In our tests on 61 crystals, our DFT code and VASP agreed within 0.05 eV on a centre and 1 point on a share nine times in ten, but another choice of orbitals often changes a share by 10 to 60% of itself, and typically moves a centre by 0.1 eV, or by 0.3 for an early metal's d and 0.7 for a metal's p."}, "notes": ["Our DFT code projects the states on free atoms' orbitals, made orthogonal by Löwdin's method, and our own script averages over energy, so counts and shares are approximate.", "A shell's centre is the mean energy of the middle 80% of its filled states, over all its element's atoms, and its marks are the means around their 10% and 90% points. Its count includes its share of the bonds, so a formally empty shell has one too.", "Energies are from the valence-band top, and states are counted down to −17 eV. A shell may have gaps between its marks, so its centre is a mean and needn't be a level. Weight in a distant band can pull a mark far out, and the centre too.", "The shares of the highest filled and the lowest empty state are means over any states that are degenerate with them. Those within 0.3 eV can differ, since a flatter band nearby can outweigh that state.", "The rest of the states lies in shells that aren't named, such as most elements' outer s, or in no orbital, as between the atoms.", "These states are calculated without spin–orbit coupling, which would split Tl 6p.", "The remaining notes are on the crystal's structure and ground state.", "The gap in r²SCAN+rVV10 is typically 20 to 30% too narrow, by our tests."], "values": {"filled_shells": {"Tl 6s": {"electrons_per_atom": 1.9, "centre_eV": -4.41, "lower_mark_eV": -6.5, "upper_mark_eV": -0.9}, "Tl 6p": {"electrons_per_atom": 1.1, "centre_eV": -3.74, "lower_mark_eV": null, "upper_mark_eV": -0.9}, "P 3p": {"electrons_per_atom": 3.3, "centre_eV": -3.96, "lower_mark_eV": -10.1, "upper_mark_eV": -0.9}}, "shares_within_0.3_eV_of_the_valence_band_top_percent": {"P 3p": 89, "Tl 6s": 3, "Tl 6p": 2, "the rest": 6}, "shares_within_0.3_eV_of_the_conduction_band_bottom_percent": {"P 3p": 71, "Tl 6p": 3, "the rest": 26}, "shares_of_the_highest_filled_state_percent": {"P 3p": 89, "Tl 6s": 5, "Tl 6p": 2, "the rest": 4}, "shares_of_the_lowest_empty_state_percent": {"P 3p": 72, "Tl 6p": 3, "the rest": 26}}, "structure": {"cell": {"a": 7.177, "b": 9.2, "c": 11.815, "alpha": 89.3, "beta": 102.32, "gamma": 108.48}, "sites": [["Tl", "2i", 0.2142, 0.207, 0.0011], ["P", "2i", 0.0092, 0.3438, 0.4084], ["P", "2i", 0.0241, 0.4325, 0.8295], ["P", "2i", 0.0284, 0.8942, 0.6504], ["P", "2i", 0.105, 0.765, 0.2984], ["P", "2i", 0.1153, 0.901, 0.8372], ["P", "2i", 0.2147, 0.5876, 0.7278], ["P", "2i", 0.2467, 0.4935, 0.1795], ["P", "2i", 0.2814, 0.8767, 0.1717], ["P", "2i", 0.3033, 0.4601, 0.3693], ["P", "2i", 0.3144, 0.9847, 0.5899], ["P", "2i", 0.3349, 0.6912, 0.4349], ["P", "2i", 0.3466, 0.7962, 0.8486], ["P", "2i", 0.3868, 0.2307, 0.6303], ["P", "2i", 0.4657, 0.0888, 0.2753], ["P", "2i", 0.4806, 0.7304, 0.18]], "relaxed_in": "r²SCAN+rVV10", "starting_structure": "a guess, made by putting other elements into another crystal's structure, and relaxing or resizing it with learned potentials"}, "ground_state": {"method": "r²SCAN+rVV10", "program": "our DFT code", "energy_above_hull_meV_per_atom": 2, "magnetic_order": "none"}, "notes_on_the_results": {"notes": ["Part of Tl 6p lies far down, among the s bands, which pull its lower mark down to −11.6 eV, so that isn't given as a value."]}, "run_times": {"this_property": ["Our DFT code, r²SCAN+rVV10 single point with density of states (32 atoms, 36 k-points, 315-point k-mesh for the density of states): 65 s on 16 vCPUs (AMD EPYC)."]}}